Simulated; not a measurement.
{"formula": "AgSbTe2", "space_group": "R-3m", "property": "orbital make-up of the electronic states", "method": {"name": "r²SCAN+rVV10, with Löwdin's projections of the states", "program": "our DFT code", "known_error": "In our tests on 61 crystals, our DFT code and VASP agreed within 0.05 eV on a centre and 1 point on a share nine times in ten, but another choice of orbitals often changes a share by 10 to 60% of itself, and typically moves a centre by 0.1 eV, or by 0.3 for an early metal's d and 0.7 for a metal's p."}, "notes": ["Our DFT code projects the states on free atoms' orbitals, made orthogonal by Löwdin's method, and our own script averages over energy, so counts and shares are approximate.", "A shell's centre is the mean energy of the middle 80% of its filled states, over all its element's atoms, and its marks are the means around their 10% and 90% points. Its count includes its share of the bonds, so a formally empty shell has one too.", "Energies are from the Fermi level, and states are counted down to −12 eV, or −17 for Sb 5s, Sb 5p, Te 5s and Te 5p. A shell may have gaps between its marks, so its centre is a mean and needn't be a level. Weight in a distant band can pull a mark far out, and the centre too.", "Densities of states are of both spins, and are converged to about 5%, except beside narrow peaks and in dips. Those at the Fermi level are averaged over about 0.1 eV, so beside a steep edge they take in its tail.", "The rest of the states lies in shells that aren't named, such as most elements' outer s, or in no orbital, as between the atoms. Most metals' empty p shells aren't projected on, so their neighbours' counts and shares take in part of that weight.", "These states are calculated without spin–orbit coupling, which would split Sb 5p and Te 5p.", "The remaining notes are on the crystal's structure and ground state.", "r²SCAN+rVV10 puts Cu's and Ag's filled d levels too high, so such a compound's gap is typically 0.6 to 1.1 eV too narrow, and can close."], "caution": "The crystal's structure or ground state is in some doubt; see the notes after the results.", "structure": {"cell": {"a": 4.314, "c": 20.698}, "sites": [["Ag", "3a", 0, 0, 0], ["Sb", "3b", 0, 0, 0.5], ["Te", "6c", 0, 0, 0.2541]], "relaxed_in": "r²SCAN+rVV10", "starting_structure": "a guess, made by putting other elements into another crystal's structure, and relaxing or resizing it with learned potentials"}, "values": {"filled_shells": {"Ag 4d": {"electrons_per_atom": 9.9, "centre_eV": -4.47, "lower_mark_eV": -5.2, "upper_mark_eV": -3.2}, "Sb 5s": {"electrons_per_atom": 1.9, "centre_eV": -9.1, "lower_mark_eV": -12.6, "upper_mark_eV": -2.3}, "Sb 5p": {"electrons_per_atom": 2.7, "centre_eV": null, "lower_mark_eV": null, "upper_mark_eV": -1.6}, "Te 5s": {"electrons_per_atom": 1.9, "centre_eV": -11.54, "lower_mark_eV": -12.8, "upper_mark_eV": -6.8}, "Te 5p": {"electrons_per_atom": 4.4, "centre_eV": -3.14, "lower_mark_eV": -6.1, "upper_mark_eV": -0.9}}, "states_at_the_fermi_level_per_eV_per_atom": 0.25, "mean_states_per_eV_per_atom_in_ranges_from_the_fermi_level": {"−1.5 to 0 eV": 0.47, "−0.3 to 0 eV": 0.28, "0 to 0.3 eV": 0.13, "0 to 1.5 eV": 0.38}, "shares_at_the_fermi_level_percent": {"Te 5p": 54, "Sb 5p": 18, "Sb 5s": 9, "Ag 4d": 6, "Te 5s": 2, "the rest": 12}, "states_at_the_fermi_level_per_eV_per_atom_of_its_element": {"Ag 4d": 0.062, "Sb 5s": 0.084, "Sb 5p": 0.17, "Te 5s": 0.01, "Te 5p": 0.26}}, "ground_state": {"method": "r²SCAN+rVV10", "program": "our DFT code", "energy_above_hull_meV_per_atom": 11, "magnetic_order": "none"}, "notes_on_the_results": {"notes": ["Part of Sb 5p lies far down, among the s bands, which pull its lower mark down to −9.4 eV, and can pull its centre too, which comes out at −4.03 eV, so neither is given as a value.", "Within 1.5 eV of the Fermi level the density of states, per eV and atom and averaged over about 0.1 eV, is highest (0.76) at +1.15 eV. Within 1.5 eV of the Fermi level it is lowest (0.12) at +0.20 eV.", "The remaining notes are on the crystal's structure and ground state.", "The crystal's relaxation moved far from the starting structure.", "The crystal's relaxation began in space group C2/c with 16 atoms in the primitive cell, and ended within 0.03 Å of the higher symmetry of space group R-3m."]}, "run_times": {"this_property": ["Our DFT code, r²SCAN+rVV10 single point with density of states (4 atoms, 10×10×10 k-mesh, 18×18×18 k-mesh for the density of states): 10 s on 16 vCPUs (AMD EPYC)."]}}